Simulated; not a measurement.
{"material": "Fm-3m CaSe(100) on P-4m2 Si₃Ge(210) [diamond structure (310)]", "family": "junctions of semiconductors and insulators", "design": {"substrate": "Si3Ge", "film": "CaSe", "fit": 1}, "method": "One abrupt interface between two stoichiometric slabs in vacuum, at 0 K, with the film strained to the substrate. Indices are on the axes of each space group's standard setting. Each crystal was relaxed beforehand in r²SCAN+rVV10 in VASP. The learned potential PET-MAD ranked its faces and endings, and with D3 chose the arrangement, and but for magnetic metals and some other magnets set the film's thinning and inner displacements and each slab's far face, which DFT holds as they are. r²SCAN+rVV10 in our DFT code (PAW, 480 eV, dipole correction) relaxed up to 6 Å on each side of the interface, and the same atoms of each slab alone, for up to three pairs of endings. The values are those of the pair with the highest work of separation less the cost of its two cuts, which is the potential's less what the bare slabs gain in DFT. Band edges are those of the unstrained bulk crystals in HSE06, plus any spin–orbit shift from r²SCAN in VASP, lined up by the atoms' potentials in each slab's middle, and followed to the interface along any field there.", "check_against_measurements": {"summary": "The valence offsets were compared with published measurements on 103 pairs, whatever face was measured, and the conduction offsets on 40, many of them derived from measured gaps. They were 0.91 and 0.93 eV off (root mean square). Half of the valence offsets were within 0.38 eV, but 19 missed by over 1 eV, and the worst by 3.9 eV. Sorted afterwards, those with a face that is said to be made neutral by a partly filled plane, or with a warning of a field, did no better than predicting no change, and those with a gap of over 6 eV were about 1.2 eV off. The work and the dipole are unchecked. About a fifth of the library was added after this comparison: most of its magnets, ordered alloys and semimetals, every crystal of over 24 atoms, and those with Pr, Nd or a noble gas.", "properties": {"valence offset": {"bar": "missed, with a mean error in a change of 0.92 eV, against a bar of 0.35 and 1.76 for predicting no change", "least_change_taken_as_resolved": "0.95 eV"}, "conduction offset": {"bar": "missed, with a mean error in a change of 0.70 eV, against a bar of 0.35 and 1.42 for predicting no change", "least_change_taken_as_resolved": "0.95 eV"}}}, "known_limit": "Our DFT code often warns that a k-mesh, which is shifted off Γ, lacks the crystal's symmetry. For 107 bulk crystals with that warning, the HSE06 gaps were within 0.1 eV of VASP's. Its effect on the slabs is untested.", "warnings": ["Under this face, Si₃Ge's ordered cell has planes with unlike shares of Si and Ge, where a random alloy's are alike. So its bare levels and the values belong to this ordering and ending, and needn't be the alloy's.", "Si₃Ge is a small ordered cell, which stands for a crystal whose mixed atoms are usually disordered. Its gap and band edges may differ from a random one's by a few tenths of an eV.", "Nothing tests how far the two crystals would react in time, or whether this interface could be grown. Other faces, endings or oxygen contents can give very different values."], "caution": "Some of these results are doubtful; see the notes after them.", "substrate": {"formula": "Si3Ge", "space_group": "P-4m2", "lattice_lengths_A": [3.868, 3.868, 5.496], "face": "(210)", "cells_in_the_ending": 1, "outer_planes_before_relaxing": "Si, SiGe at 0.9 Å, Si₂ at 1.7 Å, SiGe at 2.6 Å (the cut goes through a plane of Si₂, and leaves it partly filled, with Si)", "on_the_relaxed_bare_face": "each element's outermost atom lies at a depth of 0.0 Å for Ge and 0.2 Å for Si", "hse06_gap_eV": 0.82, "r2scan_rvv10_gap_without_spin_orbit_coupling_eV": 0.47, "spin_orbit_coupling_included": true, "bare_ionisation_energy_eV": 5.24, "bare_electron_affinity_eV": 4.42}, "film": {"formula": "CaSe", "space_group": "Fm-3m", "lattice_lengths_A": [5.92, 5.92, 5.92], "face": "(100)", "cells_in_the_ending": 1, "outer_planes_before_relaxing": "CaSe, CaSe at 3.0 Å", "on_the_relaxed_bare_face": "each element's outermost atom lies at a depth of 0.0 Å for Se and 0.1 Å for Ca", "note": "The lattice lengths are the unstrained crystal's, and the bare levels the strained film's.", "hse06_gap_eV": 2.85, "r2scan_rvv10_gap_without_spin_orbit_coupling_eV": 2.46, "spin_orbit_coupling_included": true, "bare_ionisation_energy_eV": 5.04, "bare_electron_affinity_eV": 2.19}, "fit": "8 cells of CaSe(100) on 3 of Si₃Ge(210), with [011] along [1-20], in 142.6 Å² and 286 atoms; the film is strained by +3.3% and −1.5% in the plane and −0.1% along its normal", "values": {"valence_offset_eV": -1.09, "conduction_offset_eV": 0.93, "work_of_separation_J_per_m2": 0.64, "shortest_distance_across_A": 2.43, "interface_dipole_eV": -1.3, "alignment": "straddling (type I), with the lower conduction edge in Si₃Ge and the higher valence edge in Si₃Ge"}, "standard_errors": {}, "definitions": {"valence_offset_eV": "The film's valence edge less the substrate's.", "conduction_offset_eV": "The film's conduction edge less the substrate's.", "work_of_separation_J_per_m2": "The energy to part the interface into two relaxed slabs, with the film still strained.", "shortest_distance_across_A": "The shortest distance between an atom of the substrate and one of the film.", "interface_dipole_eV": "How far joining raises the film's levels against the substrate's, from where a common vacuum level puts them."}, "search": ["the learned potential PET-MAD, with D3's dispersion, relaxed 32 placings, and has a work of separation of 0.66 J/m² for this one", "Si₃Ge ends, before relaxing and in one cell of its face, in Si, SiGe at 0.9 Å, Si₂ at 1.7 Å, SiGe at 2.6 Å (the cut goes through a plane of Si₂, and leaves it partly filled, with Si)", "CaSe ends, before relaxing and in one cell of its face, in CaSe, CaSe at 3.0 Å", "Si₃Ge's indices are on its ordered cell's axes, and its (210) is the (310) face of its parent diamond structure", "the far face of Si₃Ge, away from the interface, is capped with hydrogen, which the count of atoms includes"], "other_endings": [], "bonding": "shortest distance across 2.43 Å (Se–Si, the film's atom first); contacts within 1.17 times their covalent radii and 0.7 Å of both atoms' shortest: Se–Si 2.1 per nm² at 2.43–2.53 Å, Ca–Si 2.1 per nm² at 2.91–3.02 Å, Ca–Ge 2.1 per nm² at 2.94–3.20 Å", "structure": {"cell_A": [[0.0, 8.649, 0.0], [-16.488, 0.0, 0.0], [0.0, 0.0, 57.6]], "symbols": "Si Ge Si Si Si Ge Si Si Si Ge Si Si Si Ge Si Si Si Ge Si Si Si Ge Si Si Si Ge Si Si Si Ge Si Si Si Ge Si Si Si Ge Si Si Si Ge Si Si Si Ge Si Si Si Ge Si Si H H H H H H Si Ge Si Si Si Ge Si Si Si Ge Si Si Si Ge Si Si Si Ge Si Si Si Ge Si Si Si Ge Si Si Si Ge Si Si Si Ge Si Si Si Ge Si Si Si Ge Si Si Si Ge Si Si Si Ge Si Si H H H H H H Si Ge Si Si Si Ge Si Si Si Ge Si Si Si Ge Si Si Si Ge Si Si Si Ge Si Si Si Ge Si Si Si Ge Si Si Si Ge Si Si Si Ge Si Si Si Ge Si Si Si Ge Si Si Si Ge Si Si H H H H H H Ca Se Ca Se Ca Se Ca Se Ca Se Ca Se Ca Se Ca Se Ca Se Ca Se Ca Se Ca Se Ca Se Ca Se Ca Se Ca Se Ca Se Ca Se Ca Se Ca Se Ca Se Ca Se Ca Se Ca Se Ca Se Ca Se Ca Se Ca Se Ca Se Ca Se Ca Se Ca Se Ca Se Ca Se Ca Se Ca Se Ca Se Ca Se Ca Se Ca Se Ca Se Ca Se Ca Se Ca Se Ca Se Ca Se Ca Se Ca Se Ca Se Ca Se Ca Se Ca Se Ca Se Ca Se Ca Se Ca Se", "substrate_atoms": 174, "positions_from_the_learned_potential_A": [[-8.0, 4.6, 8.16], [-10.89, 1.83, 9.02], [-9.6, 6.06, 9.06], [-8.3, 7.75, 9.99], [-6.9, 3.45, 9.89], [-10.99, 5.16, 10.77], [-9.6, 0.88, 10.78], [-8.24, 2.6, 11.63], [-6.89, 6.9, 11.65], [-11.0, 0.0, 12.5], [-9.58, 4.33, 12.5], [-8.24, 6.05, 13.38], [-6.91, 1.73, 13.37], [-10.99, 3.46, 14.23], [-9.59, 7.78, 14.23], [-8.24, 0.86, 15.1], [-6.9, 5.19, 15.1], [-10.99, 6.92, 15.96], [-9.59, 2.59, 15.96], [-8.24, 4.32, 16.83], [-6.9, 0.0, 16.83], [-10.99, 1.73, 17.69], [-9.59, 6.05, 17.69], [-8.24, 7.78, 18.56], [-6.9, 3.46, 18.56], [-10.99, 5.19, 19.42], [-9.59, 0.86, 19.42], [-8.24, 2.59, 20.29], [-6.9, 6.92, 20.29], [-10.99, 0.0, 21.15], [-9.59, 4.32, 21.15], [-8.24, 6.05, 22.02], [-6.9, 1.73, 22.02], [-10.99, 3.46, 22.88], [-9.59, 7.78, 22.88], [-8.24, 0.86, 23.75], [-6.9, 5.19, 23.75], [-10.99, 6.92, 24.61], [-9.59, 2.59, 24.61], [-8.27, 4.33, 25.42], [-6.88, 0.02, 25.45], [-11.01, 1.77, 26.39], [-9.6, 6.01, 26.35], [-8.24, 7.76, 27.13], [-6.95, 3.5, 27.14], [-10.99, 5.16, 28.15], [-9.52, 0.82, 28.03], [-8.22, 2.6, 28.88], [-6.66, 7.16, 28.71], [-10.61, 8.61, 29.98], [-9.89, 3.93, 29.92], [-6.29, 2.16, 30.2], [-6.97, 5.46, 7.53], [-8.51, 3.71, 7.09], [-11.56, 0.76, 8.17], [-9.94, 2.55, 8.06], [-10.45, 6.64, 7.98], [-7.45, 8.23, 8.86], [-2.5, 4.6, 8.16], [-5.39, 1.83, 9.02], [-4.1, 6.06, 9.06], [-2.81, 7.75, 9.99], [-1.4, 3.45, 9.89], [-5.5, 5.16, 10.77], [-4.1, 0.88, 10.78], [-2.75, 2.6, 11.63], [-1.4, 6.9, 11.65], [-5.51, 0.0, 12.5], [-4.08, 4.33, 12.5], [-2.74, 6.05, 13.38], [-1.41, 1.73, 13.37], [-5.5, 3.46, 14.23], [-4.09, 7.78, 14.23], [-2.75, 0.86, 15.1], [-1.4, 5.19, 15.1], [-5.5, 6.92, 15.96], [-4.09, 2.59, 15.96], [-2.75, 4.32, 16.83], [-1.4, 0.0, 16.83], [-5.5, 1.73, 17.69], [-4.09, 6.05, 17.69], [-2.75, 7.78, 18.56], [-1.4, 3.46, 18.56], [-5.5, 5.19, 19.42], [-4.09, 0.86, 19.42], [-2.75, 2.59, 20.29], [-1.4, 6.92, 20.29], [-5.5, 0.0, 21.15], [-4.09, 4.32, 21.15], [-2.75, 6.05, 22.02], [-1.4, 1.73, 22.02], [-5.5, 3.46, 22.88], [-4.09, 7.78, 22.88], [-2.75, 0.86, 23.75], [-1.4, 5.19, 23.75], [-5.5, 6.92, 24.61], [-4.09, 2.59, 24.61], [-2.76, 4.33, 25.43], [-1.36, 0.03, 25.47], [-5.5, 1.75, 26.35], [-4.1, 6.01, 26.35], [-2.74, 7.75, 27.13], [-1.45, 3.51, 27.16], [-5.54, 5.16, 28.11], [-4.05, 0.81, 28.01], [-2.84, 2.64, 28.82], [-1.17, 7.16, 28.72], [-5.26, 8.63, 29.89], [-4.57, 3.86, 29.88], [-1.07, 2.14, 30.27], [-1.47, 5.46, 7.53], [-3.02, 3.71, 7.09], [-6.07, 0.76, 8.17], [-4.45, 2.55, 8.06], [-4.95, 6.64, 7.98], [-1.96, 8.23, 8.86], [-13.49, 4.6, 8.16], [-16.38, 1.83, 9.02], [-15.1, 6.06, 9.06], [-13.8, 7.75, 9.99], [-12.4, 3.45, 9.89], [-0.0, 5.16, 10.77], [-15.09, 0.88, 10.78], [-13.74, 2.6, 11.63], [-12.39, 6.9, 11.65], [-0.01, 0.0, 12.5], [-15.08, 4.33, 12.5], [-13.74, 6.05, 13.38], [-12.4, 1.73, 13.37], [0.0, 3.46, 14.23], [-15.09, 7.78, 14.23], [-13.74, 0.86, 15.1], [-12.39, 5.19, 15.1], [0.0, 6.92, 15.96], [-15.09, 2.59, 15.96], [-13.74, 4.32, 16.83], [-12.39, 0.0, 16.83], [0.0, 1.73, 17.69], [-15.09, 6.05, 17.69], [-13.74, 7.78, 18.56], [-12.39, 3.46, 18.56], [0.0, 5.19, 19.42], [-15.09, 0.86, 19.42], [-13.74, 2.59, 20.29], [-12.39, 6.92, 20.29], [0.0, 0.0, 21.15], [-15.09, 4.32, 21.15], [-13.74, 6.05, 22.02], [-12.39, 1.73, 22.02], [0.0, 3.46, 22.88], [-15.09, 7.78, 22.88], [-13.74, 0.86, 23.75], [-12.39, 5.19, 23.75], [0.0, 6.92, 24.61], [-15.09, 2.59, 24.61], [-13.76, 4.33, 25.49], [-12.39, 0.02, 25.49], [-16.43, 1.75, 26.43], [-15.09, 6.05, 26.41], [-13.71, 7.79, 27.25], [-12.5, 3.5, 27.3], [-0.01, 5.14, 28.19], [-15.0, 0.86, 28.22], [-13.73, 2.64, 29.19], [-12.09, 7.16, 28.81], [-16.38, 0.01, 30.0], [-15.67, 3.84, 30.09], [-11.53, 2.21, 30.32], [-12.46, 5.46, 7.53], [-14.01, 3.71, 7.09], [-0.57, 0.76, 8.17], [-15.44, 2.55, 8.06], [-15.95, 6.64, 7.98], [-12.95, 8.23, 8.86], [-8.75, 4.28, 50.39], [-6.69, 6.44, 50.51], [-6.69, 6.44, 47.55], [-8.75, 4.28, 47.51], [-8.75, 4.28, 44.58], [-6.69, 6.44, 44.58], [-6.69, 6.44, 41.63], [-8.75, 4.28, 41.63], [-8.75, 4.28, 38.67], [-6.69, 6.44, 38.67], [-6.71, 6.45, 35.67], [-8.75, 4.24, 35.69], [-8.85, 4.42, 32.71], [-6.74, 6.45, 32.75], [-4.63, 4.28, 50.39], [-2.57, 6.44, 50.51], [-2.57, 6.44, 47.55], [-4.63, 4.28, 47.51], [-4.63, 4.28, 44.58], [-2.57, 6.44, 44.58], [-2.57, 6.44, 41.63], [-4.63, 4.28, 41.63], [-4.63, 4.28, 38.67], [-2.57, 6.44, 38.67], [-2.55, 6.43, 35.71], [-4.62, 4.23, 35.68], [-4.59, 4.44, 32.74], [-2.49, 6.44, 32.8], [-0.51, 4.28, 50.39], [-14.93, 6.44, 50.51], [-14.93, 6.44, 47.55], [-0.51, 4.28, 47.51], [-0.51, 4.28, 44.58], [-14.93, 6.44, 44.58], [-14.93, 6.44, 41.63], [-0.51, 4.28, 41.63], [-0.51, 4.28, 38.67], [-14.93, 6.44, 38.67], [-14.92, 6.43, 35.77], [-0.52, 4.26, 35.75], [-0.37, 4.35, 32.8], [-14.9, 6.45, 32.91], [-12.87, 4.28, 50.39], [-10.81, 6.44, 50.51], [-10.81, 6.44, 47.55], [-12.87, 4.28, 47.51], [-12.87, 4.28, 44.58], [-10.81, 6.44, 44.58], [-10.81, 6.44, 41.63], [-12.87, 4.28, 41.63], [-12.87, 4.28, 38.67], [-10.81, 6.44, 38.67], [-10.83, 6.43, 35.73], [-12.87, 4.27, 35.76], [-13.01, 4.33, 32.79], [-10.92, 6.41, 32.88], [-8.75, 8.6, 50.39], [-6.69, 2.11, 50.51], [-6.69, 2.11, 47.55], [-8.75, 8.6, 47.51], [-8.75, 8.6, 44.58], [-6.69, 2.11, 44.58], [-6.69, 2.11, 41.63], [-8.75, 8.6, 41.63], [-8.75, 8.6, 38.67], [-6.69, 2.11, 38.67], [-6.7, 2.12, 35.71], [-8.76, 8.65, 35.64], [-8.88, 8.46, 32.61], [-6.78, 2.14, 32.56], [-4.63, 8.6, 50.39], [-2.57, 2.11, 50.51], [-2.57, 2.11, 47.55], [-4.63, 8.6, 47.51], [-4.63, 8.6, 44.58], [-2.57, 2.11, 44.58], [-2.57, 2.11, 41.63], [-4.63, 8.6, 41.63], [-4.63, 8.6, 38.67], [-2.57, 2.11, 38.67], [-2.51, 2.12, 35.74], [-4.62, 8.65, 35.67], [-4.56, 8.45, 32.73], [-2.31, 2.11, 32.42], [-0.51, 8.6, 50.39], [-14.93, 2.11, 50.51], [-14.93, 2.11, 47.55], [-0.51, 8.6, 47.51], [-0.51, 8.6, 44.58], [-14.93, 2.11, 44.58], [-14.93, 2.11, 41.63], [-0.51, 8.6, 41.63], [-0.51, 8.6, 38.67], [-14.93, 2.11, 38.67], [-14.92, 2.11, 35.75], [-0.52, 8.61, 35.78], [-0.38, 8.52, 32.89], [-14.89, 2.06, 32.9], [-12.87, 8.6, 50.39], [-10.81, 2.11, 50.51], [-10.81, 2.11, 47.55], [-12.87, 8.6, 47.51], [-12.87, 8.6, 44.58], [-10.81, 2.11, 44.58], [-10.81, 2.11, 41.63], [-12.87, 8.6, 41.63], [-12.87, 8.6, 38.67], [-10.81, 2.11, 38.67], [-10.85, 2.12, 35.75], [-12.86, 8.61, 35.76], [-12.94, 8.53, 32.82], [-11.02, 2.15, 32.73]], "relaxed_positions_A": [[-8.0, 4.6, 8.16], [-10.89, 1.83, 9.02], [-9.6, 6.06, 9.06], [-8.3, 7.75, 9.99], [-6.9, 3.45, 9.89], [-10.99, 5.16, 10.77], [-9.6, 0.88, 10.78], [-8.24, 2.6, 11.63], [-6.89, 6.9, 11.65], [-11.0, 0.0, 12.5], [-9.58, 4.33, 12.5], [-8.24, 6.05, 13.38], [-6.91, 1.73, 13.37], [-10.99, 3.46, 14.23], [-9.59, 7.78, 14.23], [-8.24, 0.86, 15.1], [-6.9, 5.19, 15.1], [-10.99, 6.92, 15.96], [-9.59, 2.59, 15.96], [-8.24, 4.32, 16.83], [-6.9, 0.0, 16.83], [-10.99, 1.73, 17.69], [-9.59, 6.05, 17.69], [-8.24, 7.78, 18.56], [-6.9, 3.46, 18.56], [-10.99, 5.19, 19.42], [-9.59, 0.86, 19.42], [-8.24, 2.59, 20.29], [-6.9, 6.92, 20.29], [-10.99, 0.0, 21.15], [-9.59, 4.32, 21.15], [-8.24, 6.05, 22.02], [-6.9, 1.73, 22.02], [-10.99, 3.46, 22.88], [-9.59, 7.78, 22.88], [-8.24, 0.86, 23.75], [-6.9, 5.19, 23.75], [-10.99, 6.92, 24.61], [-9.59, 2.59, 24.61], [-8.27, 4.32, 25.42], [-6.85, 0.03, 25.45], [-11.01, 1.79, 26.4], [-9.59, 6.02, 26.34], [-8.24, 7.77, 27.13], [-6.95, 3.5, 27.14], [-10.96, 5.16, 28.14], [-9.5, 0.86, 28.01], [-8.23, 2.63, 28.91], [-6.56, 7.2, 28.64], [-10.6, 8.64, 30.0], [-9.88, 3.99, 29.94], [-6.27, 2.18, 30.18], [-6.97, 5.46, 7.53], [-8.51, 3.71, 7.09], [-11.56, 0.76, 8.17], [-9.94, 2.55, 8.06], [-10.45, 6.64, 7.98], [-7.45, 8.23, 8.86], [-2.5, 4.6, 8.16], [-5.39, 1.83, 9.02], [-4.1, 6.06, 9.06], [-2.81, 7.75, 9.99], [-1.4, 3.45, 9.89], [-5.5, 5.16, 10.77], [-4.1, 0.88, 10.78], [-2.75, 2.6, 11.63], [-1.4, 6.9, 11.65], [-5.51, 0.0, 12.5], [-4.08, 4.33, 12.5], [-2.74, 6.05, 13.38], [-1.41, 1.73, 13.37], [-5.5, 3.46, 14.23], [-4.09, 7.78, 14.23], [-2.75, 0.86, 15.1], [-1.4, 5.19, 15.1], [-5.5, 6.92, 15.96], [-4.09, 2.59, 15.96], [-2.75, 4.32, 16.83], [-1.4, 0.0, 16.83], [-5.5, 1.73, 17.69], [-4.09, 6.05, 17.69], [-2.75, 7.78, 18.56], [-1.4, 3.46, 18.56], [-5.5, 5.19, 19.42], [-4.09, 0.86, 19.42], [-2.75, 2.59, 20.29], [-1.4, 6.92, 20.29], [-5.5, 0.0, 21.15], [-4.09, 4.32, 21.15], [-2.75, 6.05, 22.02], [-1.4, 1.73, 22.02], [-5.5, 3.46, 22.88], [-4.09, 7.78, 22.88], [-2.75, 0.86, 23.75], [-1.4, 5.19, 23.75], [-5.5, 6.92, 24.61], [-4.09, 2.59, 24.61], [-2.76, 4.32, 25.43], [-1.34, 0.04, 25.48], [-5.49, 1.76, 26.36], [-4.11, 6.01, 26.34], [-2.76, 7.74, 27.14], [-1.45, 3.51, 27.16], [-5.53, 5.14, 28.12], [-4.03, 0.83, 28.01], [-2.83, 2.66, 28.86], [-1.07, 7.19, 28.63], [-5.24, 8.64, 29.92], [-4.55, 3.89, 29.91], [-1.01, 2.16, 30.26], [-1.47, 5.46, 7.53], [-3.02, 3.71, 7.09], [-6.07, 0.76, 8.17], [-4.45, 2.55, 8.06], [-4.95, 6.64, 7.98], [-1.96, 8.23, 8.86], [-13.49, 4.6, 8.16], [-16.38, 1.83, 9.02], [-15.1, 6.06, 9.06], [-13.8, 7.75, 9.99], [-12.4, 3.45, 9.89], [-0.0, 5.16, 10.77], [-15.09, 0.88, 10.78], [-13.74, 2.6, 11.63], [-12.39, 6.9, 11.65], [-0.01, 0.0, 12.5], [-15.08, 4.33, 12.5], [-13.74, 6.05, 13.38], [-12.4, 1.73, 13.37], [0.0, 3.46, 14.23], [-15.09, 7.78, 14.23], [-13.74, 0.86, 15.1], [-12.39, 5.19, 15.1], [0.0, 6.92, 15.96], [-15.09, 2.59, 15.96], [-13.74, 4.32, 16.83], [-12.39, 0.0, 16.83], [0.0, 1.73, 17.69], [-15.09, 6.05, 17.69], [-13.74, 7.78, 18.56], [-12.39, 3.46, 18.56], [0.0, 5.19, 19.42], [-15.09, 0.86, 19.42], [-13.74, 2.59, 20.29], [-12.39, 6.92, 20.29], [0.0, 0.0, 21.15], [-15.09, 4.32, 21.15], [-13.74, 6.05, 22.02], [-12.39, 1.73, 22.02], [0.0, 3.46, 22.88], [-15.09, 7.78, 22.88], [-13.74, 0.86, 23.75], [-12.39, 5.19, 23.75], [0.0, 6.92, 24.61], [-15.09, 2.59, 24.61], [-13.75, 4.32, 25.48], [-12.36, 0.03, 25.48], [-16.42, 1.77, 26.44], [-15.09, 6.03, 26.39], [-13.72, 7.79, 27.23], [-12.49, 3.51, 27.29], [0.01, 5.11, 28.19], [-14.97, 0.88, 28.21], [-13.74, 2.68, 29.19], [-11.97, 7.24, 28.68], [-16.35, 0.01, 29.99], [-15.64, 3.89, 30.14], [-11.52, 2.25, 30.3], [-12.46, 5.46, 7.53], [-14.01, 3.71, 7.09], [-0.57, 0.76, 8.17], [-15.44, 2.55, 8.06], [-15.95, 6.64, 7.98], [-12.95, 8.23, 8.86], [-8.73, 4.28, 50.42], [-6.67, 6.45, 50.53], [-6.67, 6.45, 47.58], [-8.73, 4.29, 47.54], [-8.73, 4.29, 44.61], [-6.67, 6.45, 44.61], [-6.67, 6.45, 41.65], [-8.73, 4.29, 41.65], [-8.73, 4.29, 38.7], [-6.67, 6.45, 38.7], [-6.69, 6.46, 35.7], [-8.73, 4.25, 35.71], [-8.82, 4.44, 32.74], [-6.71, 6.47, 32.78], [-4.61, 4.28, 50.42], [-2.55, 6.45, 50.53], [-2.55, 6.45, 47.58], [-4.61, 4.29, 47.54], [-4.61, 4.29, 44.61], [-2.55, 6.45, 44.61], [-2.55, 6.45, 41.65], [-4.61, 4.29, 41.65], [-4.61, 4.29, 38.7], [-2.55, 6.45, 38.7], [-2.53, 6.44, 35.73], [-4.6, 4.25, 35.71], [-4.56, 4.46, 32.77], [-2.46, 6.46, 32.82], [-0.48, 4.28, 50.42], [-14.91, 6.45, 50.53], [-14.91, 6.45, 47.58], [-0.49, 4.29, 47.54], [-0.49, 4.29, 44.61], [-14.91, 6.45, 44.61], [-14.91, 6.45, 41.65], [-0.49, 4.29, 41.65], [-0.49, 4.29, 38.7], [-14.91, 6.45, 38.7], [-14.9, 6.45, 35.81], [-0.49, 4.27, 35.78], [-0.35, 4.37, 32.84], [-14.87, 6.48, 32.97], [-12.85, 4.28, 50.42], [-10.79, 6.45, 50.53], [-10.79, 6.45, 47.58], [-12.85, 4.29, 47.54], [-12.85, 4.29, 44.61], [-10.79, 6.45, 44.61], [-10.79, 6.45, 41.65], [-12.85, 4.29, 41.65], [-12.85, 4.29, 38.7], [-10.79, 6.45, 38.7], [-10.81, 6.44, 35.76], [-12.85, 4.27, 35.78], [-13.01, 4.33, 32.82], [-10.91, 6.42, 32.9], [-8.73, 8.61, 50.42], [-6.67, 2.12, 50.53], [-6.67, 2.12, 47.58], [-8.73, 8.61, 47.54], [-8.73, 8.61, 44.61], [-6.67, 2.12, 44.61], [-6.67, 2.12, 41.65], [-8.73, 8.61, 41.65], [-8.73, 8.61, 38.7], [-6.67, 2.12, 38.7], [-6.67, 2.13, 35.74], [-8.74, 8.65, 35.67], [-8.84, 8.46, 32.67], [-6.74, 2.14, 32.57], [-4.61, 8.61, 50.42], [-2.55, 2.12, 50.53], [-2.55, 2.12, 47.58], [-4.61, 8.61, 47.54], [-4.61, 8.61, 44.61], [-2.55, 2.12, 44.61], [-2.55, 2.12, 41.65], [-4.61, 8.61, 41.65], [-4.61, 8.61, 38.7], [-2.55, 2.12, 38.7], [-2.5, 2.13, 35.75], [-4.6, 8.66, 35.7], [-4.52, 8.48, 32.77], [-2.3, 2.12, 32.43], [-0.48, 8.61, 50.42], [-14.91, 2.12, 50.53], [-14.91, 2.12, 47.58], [-0.49, 8.61, 47.54], [-0.49, 8.61, 44.61], [-14.91, 2.12, 44.61], [-14.91, 2.12, 41.65], [-0.49, 8.61, 41.65], [-0.49, 8.61, 38.7], [-14.91, 2.12, 38.7], [-14.91, 2.12, 35.78], [-0.5, 8.62, 35.81], [-0.37, 8.53, 32.92], [-14.88, 2.07, 32.93], [-12.85, 8.61, 50.42], [-10.79, 2.12, 50.53], [-10.79, 2.12, 47.58], [-12.85, 8.61, 47.54], [-12.85, 8.61, 44.61], [-10.79, 2.12, 44.61], [-10.79, 2.12, 41.65], [-12.85, 8.61, 41.65], [-12.85, 8.61, 38.7], [-10.79, 2.12, 38.7], [-10.83, 2.13, 35.78], [-12.83, 8.62, 35.8], [-12.93, 8.54, 32.88], [-10.98, 2.14, 32.71]], "largest_force_eV_per_A": 0.07}, "notes_on_the_results": {"warnings": ["Si₃Ge's bare levels, and so the dipole, are those of its partly filled plane, and may be far from a real surface's. So may the line-up, where the crystals hardly bond.", "Alone, the slab of Si₃Ge has rearranged, moving an atom of Si by 1.3 Å, much as in the joined cell. Its bare levels are that slab's, and the work is measured against it."]}, "run_times": ["structure search with the learned potential PET-MAD and D3 (286 atoms): 794 s on 16 vCPUs (AMD EPYC).", "r²SCAN+rVV10 potentials and edges of a bulk crystal in our DFT code, 2 runs (2 to 4 atoms): 4 to 9 s each on 16 vCPUs (AMD EPYC).", "HSE06 band edges of a bulk crystal in our DFT code, 2 runs (2 to 4 atoms): 5 to 7 s each on 16 vCPUs (AMD EPYC).", "r²SCAN+rVV10 relaxation of a slab in our DFT code, 3 runs (112 to 286 atoms): 99 to 1,519 s each on 16 vCPUs (AMD EPYC, Intel Xeon).", "r²SCAN+rVV10 single point of a slab in our DFT code (286 atoms): 498 s on 60 vCPUs (AMD EPYC).", "r²SCAN+rVV10 single point of a slab in our DFT code, 2 runs (112 to 174 atoms): 139 to 176 s each on 16 vCPUs (AMD EPYC)."]}